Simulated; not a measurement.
{"formula": "InSiSe", "space_group": "R-3m", "property": "Bader charges", "method": {"name": "r²SCAN+rVV10, with Bader's analysis of the density", "program": "our DFT code", "known_error": "In our tests on over 100 crystals, our DFT code's and VASP's mean charges of an element differed by 0.01 e in the median, and by about 0.3 e at most, in perchlorates, where our DFT code's match a calculation with all the electrons."}, "notes": ["A Bader charge is not an oxidation state: in a salt it's usually smaller, and in an alloy it also counts how the atoms share the space.", "Our own script averages the atoms' charges, and gives any maximum of the density on a bond between two like atoms of a non-metal or metalloid to those atoms.", "The remaining notes are on the crystal's structure and ground state.", "The gap in r²SCAN+rVV10 is typically 20 to 30% too narrow, by our tests."], "values": {"mean_charges_e": {"In": 0.85, "Si": -0.08, "Se": -0.76}, "mean_basin_volumes_Å3": {"In": 22.2, "Si": 22.8, "Se": 33.7}}, "structure": {"cell": {"a": 3.942, "c": 35.045}, "sites": [["In", "6c", 0, 0, 0.2511], ["Si", "6c", 0, 0, 0.1772], ["Se", "6c", 0, 0, 0.3784]], "relaxed_in": "r²SCAN+rVV10", "starting_structure": "a guess, made by putting other elements into a structure that a learned potential had relaxed, and scaling its cell"}, "ground_state": {"method": "r²SCAN+rVV10", "program": "our DFT code", "energy_above_hull_meV_per_atom": 40, "magnetic_order": "none"}, "run_times": {"this_property": ["Our DFT code, r²SCAN+rVV10 single point with Bader charges (6 atoms, 338 k-points): 10 s on 4 vCPUs (AMD EPYC)."]}}